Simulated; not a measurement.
{"property": "local vibrational modes of a defect", "host": "α-quartz SiO₂", "formula": "SiO2", "defect": "S on a site of O paired with an interstitial F", "symbol": "S_O–F_i", "charge": "0", "space_group_of_the_host": "P3_221", "series": ["Local modes of an interstitial F paired with another defect, in α-quartz SiO₂", "Local modes of S_O–F_i in α-quartz SiO₂, by charge", "Local modes of S_O–F_i(0) across hosts"], "method": "Every value is calculated by DFT, and not measured, in the plane-wave PAW program VASP 6.6.1, and is in the meta-GGA r²SCAN unless it's under another method's name. The cell has 72 sites, on the lattice of r²SCAN in our DFT code, with one mean-value k-point, a cutoff of 500 eV and the PAW files F_GW_new, O_GW_new, S_GW and Si. Each run began with a rough one in PBEsol. The form and spin that it starts from were the lowest at this charge in HSE06, in a search of many sites, shapes and spins in our DFT code, on an earlier build, in which this charge is stable for some Fermi levels. That leaves out states whose carrier spreads into the host's bands. Such a search misses a lower form in about 4% of cases. r²SCAN relaxed that start, and moved the light atom (F#1) by ±0.02 Å along three axes. The other force constants began as the perfect supercell's in r²SCAN, with guessed springs for new bonds. Those that a local mode needs were then calculated, by further moves along it, until at least 95% of it lay along calculated moves. That analysis is by our own code. To compare methods, the screened hybrid HSE06 and the GGAs PBEsol and RPBE were each set to relax the defect in that cell, and to move one light atom there along its stiffest axis. All keep that one lattice. Each method's own would change its values. There is no dispersion term, spin–orbit coupling, temperature or zero-point expansion of the lattice.", "lab_check": "For modes of heavier atoms, r²SCAN passed a check against 45 measured lines in semiconductors, with none in an oxide. It found no mode for one. Its harmonic values of the rest were 2.0% off on average and 9% at worst, and its changes between defects in one host were 8% off, with the right sign in 269 of the 270 that were over 3%. HSE06 was about 2% off, and PBEsol and RPBE 3 to 4% too low. Over both H and heavier atoms, 45 isotope shifts were 4.6% off. Most of the measured lines were read in abstracts, reviews and tables, and no mode in a gap of the host's bands was among them.", "known_error": "In 95 defects in oxides, nitrides and other crystals with wide gaps, a cell of about twice this size changed local modes by 0.5% on average and 2.6% at most, but for one that relaxed otherwise. A 2×2×2 k-mesh changed those of about 120 defects by 0.2% on average and 3% at most. Harder PAW files at 950 eV changed 115 defects' modes by 0.5% on average and 7% at most. Moving every atom changed three defects' by at most 0.2%. A mode near a band's edge can count as local in one cell and not in another, and one can be missed if it's weakly localised, above all in a gap, or if it lies mostly on a displaced neighbour. Under 1,000 cm⁻¹ HSE06's values, which come from its forces, are now and then rough. ", "definitions": "A local mode here lies outside the perfect crystal's phonon bands (over 1% above their top, or in a gap and 2.5% clear of them), and has at least 30% of its kinetic energy on the light atoms and their neighbours. The defect's other atoms may have modes of their own, which are given apart, and only where they were calculated and lie over 2% above the bands. The point group is that of the atoms within about 3 Å of the defect, to 0.05 Å. Modes that it makes degenerate are given as one, at their mean, since the cell's shape and its k-points can split them, and can lower the point group too. Wavenumbers are harmonic unless they're called anharmonic, and are for each element's commonest isotope. Whether a mode shows in infrared absorption or Raman scattering isn't calculated. A light atom's force constants and own wavenumbers are with every other atom held, along its three principal axes, and aren't lines of a spectrum. Its quartiles are those of the wavenumbers among which its kinetic energy along that axis is shared once all atoms move. Inside the host's bands these are rough, since they rest mostly on the perfect crystal's force constants, and are no sharp lines. A small v is a vacancy.", "structure_in_r²SCAN": {"shape": "One S lies 0.72 Å from a 2-fold site of O, with 2 Si at 2.09 to 2.63 Å. One F lies between the sites, with 1 Si at 1.60 Å. Those two atoms are 4.22 Å apart.", "point_group": "C1", "atoms_Å": {"F#1": "0.000 0.000 0.000", "Si#2": "1.170 -0.729 -0.809", "O#3": "2.410 0.058 -0.156", "S#4": "3.272 -1.927 -1.851"}, "largest_force_left_eV/Å": 0.009}, "electrons_in_r²SCAN": {"net_spin_μB": 1, "moments_in_the_atoms'_spheres_μB": {"S#4": 0.52}, "least_gap_within_one_spin_at_the_k_point_eV": 1.28, "energies_of_other_net_spins_above_it_unrelaxed_eV": {"3 μB": 6.41}}, "top_of_the_host's_phonon_bands_in_r²SCAN": "1226 cm⁻¹, from the force constants of a perfect cell of 144 sites. Those lack the long-range field of the longest longitudinal optical waves, which may lie higher, or in a gap. Without that field a gap among the optical bands can also close, and a mode in it then isn't listed.", "local_modes": "In r²SCAN none was found about F#1, whose motion is shared among the host's own modes, or only weakly localised.", "light_atoms_in_r²SCAN": [{"atom": "F#1", "neighbours_Å": {"Si#2": 1.599}, "principal_axes": [{"axis": "-0.74 0.46 0.49", "force_constant_eV/Å²": 36.0, "own_wavenumber_cm⁻¹": 717, "quartiles_cm⁻¹": [510, 850, 870]}, {"axis": "-0.08 -0.78 0.61", "force_constant_eV/Å²": 5.79, "own_wavenumber_cm⁻¹": 288, "quartiles_cm⁻¹": [170, 220, 320]}, {"axis": "0.67 0.41 0.62", "force_constant_eV/Å²": 4.75, "own_wavenumber_cm⁻¹": 261, "quartiles_cm⁻¹": [140, 220, 260]}]}], "own_wavenumber_of_F#1_along_its_stiffest_axis": {"by_method_cm⁻¹": {"r²SCAN": 717, "HSE06": 725, "PBEsol": 673, "RPBE": 671}, "methods'_range_as_%_of_their_mean": 7.7}, "bonds_by_method_Å": {"F#1–Si#2": {"r²SCAN": 1.599, "HSE06": 1.594, "PBEsol": 1.62, "RPBE": 1.626}}, "host_crystal": {"primitive_cell_Å": ["4.9192 0.0000 0.0000", "-2.4596 4.2602 0.0000", "0.0000 0.0000 5.4160"], "supercell_matrices": {"72 sites": [[-1, -2, -1], [1, 2, -1], [2, 0, -1]]}}, "run_times": ["r²SCAN relaxation, force constants and local modes, in VASP, in the small cell (73 atoms): 2,701 s on 16 vCPUs (AMD EPYC).", "HSE06 relaxation and displacements, in VASP, in the small cell (73 atoms): 3,773 s on 32 vCPUs (Intel Xeon).", "PBEsol relaxation and displacements, in VASP, in the small cell (73 atoms): 1,086 s on 16 vCPUs (AMD EPYC).", "RPBE relaxation and displacements, in VASP, in the small cell (73 atoms): 1,421 s on 16 vCPUs (AMD EPYC).", "r²SCAN single point at another spin, in VASP, in the small cell (73 atoms): 111 s on 16 vCPUs (AMD EPYC)."]}